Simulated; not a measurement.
{"material": "Pnnm CaBr₂(100) on P4₂/mbc PdSe(110)", "family": "junctions of semiconductors and insulators", "design": {"substrate": "PdSe", "film": "CaBr2", "fit": 1}, "method": "One abrupt interface between two stoichiometric slabs in vacuum, at 0 K, with the film strained to the substrate. Indices are on the axes of each space group's standard setting. Each crystal was relaxed beforehand in r²SCAN+rVV10 in VASP. The learned potential PET-MAD ranked its faces and endings, and with D3 chose the arrangement, and but for magnetic metals and some other magnets set the film's thinning and inner displacements and each slab's far face, which DFT holds as they are. r²SCAN+rVV10 in our DFT code (PAW, 480 eV, dipole correction) relaxed up to 6 Å on each side of the interface, and the same atoms of each slab alone, for up to three pairs of endings. The values are those of the pair with the highest work of separation less the cost of its two cuts, which is the potential's less what the bare slabs gain in DFT. Band edges are those of the unstrained bulk crystals in HSE06, plus any spin–orbit shift from r²SCAN in VASP, lined up by the atoms' potentials in each slab's middle, and followed to the interface along any field there.", "check_against_measurements": {"summary": "The valence offsets were compared with published measurements on 103 pairs, whatever face was measured, and the conduction offsets on 40, many of them derived from measured gaps. They were 0.91 and 0.93 eV off (root mean square). Half of the valence offsets were within 0.38 eV, but 19 missed by over 1 eV, and the worst by 3.9 eV. Sorted afterwards, those with a face that is said to be made neutral by a partly filled plane, or with a warning of a field, did no better than predicting no change, and those with a gap of over 6 eV were about 1.2 eV off. The work and the dipole are unchecked. About a fifth of the library was added after this comparison: most of its magnets, ordered alloys and semimetals, every crystal of over 24 atoms, and those with Pr, Nd or a noble gas.", "properties": {"valence offset": {"bar": "missed, with a mean error in a change of 0.92 eV, against a bar of 0.35 and 1.76 for predicting no change", "least_change_taken_as_resolved": "0.95 eV"}, "conduction offset": {"bar": "missed, with a mean error in a change of 0.70 eV, against a bar of 0.35 and 1.42 for predicting no change", "least_change_taken_as_resolved": "0.95 eV"}}}, "warnings": ["Only those faces of PdSe that have small cells were tried, so it may have one of lower energy.", "Nothing tests how far the two crystals would react in time, or whether this interface could be grown. Other faces, endings or oxygen contents can give very different values."], "caution": "Some of these results are doubtful; see the notes after them.", "substrate": {"formula": "PdSe", "space_group": "P4_2/mbc", "lattice_lengths_A": [11.649, 11.649, 7.026], "face": "(110)", "cells_in_the_ending": 1, "outer_planes_before_relaxing": "Se₄, Pd₂ at 1.3 Å, Pd₂ at 1.6 Å, Pd₂ at 2.0 Å", "on_the_relaxed_bare_face": "each element's outermost atom lies at a depth of 0.0 Å for Se and 1.3 Å for Pd", "hse06_gap_eV": 0.91, "r2scan_rvv10_gap_without_spin_orbit_coupling_eV": 0.36, "spin_orbit_coupling_included": true, "bare_ionisation_energy_eV": 5.89, "bare_electron_affinity_eV": 4.98}, "film": {"formula": "CaBr2", "space_group": "Pnnm", "lattice_lengths_A": [6.596, 6.896, 4.333], "face": "(100)", "cells_in_the_ending": 1, "outer_planes_before_relaxing": "Br, Ca at 1.5 Å, Br at 3.0 Å", "on_the_relaxed_bare_face": "each element's outermost atom lies at a depth of 0.0 Å for Br and 1.8 Å for Ca", "note": "The lattice lengths are the unstrained crystal's, and the bare levels the strained film's.", "hse06_gap_eV": 5.89, "r2scan_rvv10_gap_without_spin_orbit_coupling_eV": 5.06, "spin_orbit_coupling_included": true, "bare_ionisation_energy_eV": 8.65, "bare_electron_affinity_eV": 2.76}, "fit": "4 cells of CaBr₂(100) on 1 of PdSe(110), with [010] along [001], in 115.7 Å² and 216 atoms; the film is strained by +1.9% and −5.0% in the plane and +1.1% along its normal", "values": {"valence_offset_eV": -1.81, "conduction_offset_eV": 3.16, "work_of_separation_J_per_m2": 0.16, "shortest_distance_across_A": 2.81, "interface_dipole_eV": 0.95, "alignment": "straddling (type I), with the lower conduction edge in PdSe and the higher valence edge in PdSe"}, "standard_errors": {}, "definitions": {"valence_offset_eV": "The film's valence edge less the substrate's.", "conduction_offset_eV": "The film's conduction edge less the substrate's.", "work_of_separation_J_per_m2": "The energy to part the interface into two relaxed slabs, with the film still strained.", "shortest_distance_across_A": "The shortest distance between an atom of the substrate and one of the film.", "interface_dipole_eV": "How far joining raises the film's levels against the substrate's, from where a common vacuum level puts them."}, "search": ["the learned potential PET-MAD, with D3's dispersion, relaxed 32 placings, and has a work of separation of 0.14 J/m² for this one", "PdSe ends, before relaxing and in one cell of its face, in Se₄, Pd₂ at 1.3 Å, Pd₂ at 1.6 Å, Pd₂ at 2.0 Å", "CaBr₂ ends, before relaxing and in one cell of its face, in Br, Ca at 1.5 Å, Br at 3.0 Å"], "other_endings": [], "bonding": "shortest distance across 2.81 Å (Br–Pd, the film's atom first); contacts within 1.17 times their covalent radii and 0.7 Å of both atoms' shortest: Br–Pd 0.9 per nm² at 2.81 Å, Ca–Se 1.7 per nm² at 3.14–3.19 Å", "structure": {"cell_A": [[7.026, 0.0, 0.0], [0.0, 16.474, 0.0], [0.0, 0.0, 60.48]], "symbols": "Se Se Se Se Pd Pd Pd Pd Pd Pd Pd Pd Se Se Se Se Se Se Pd Pd Pd Pd Pd Pd Se Se Se Se Pd Pd Se Se Se Se Se Se Pd Pd Pd Pd Pd Pd Pd Pd Se Se Se Se Se Se Se Se Pd Pd Pd Pd Pd Pd Pd Pd Se Se Se Se Se Se Pd Pd Pd Pd Pd Pd Se Se Se Se Pd Pd Se Se Se Se Se Se Pd Pd Pd Pd Pd Pd Pd Pd Se Se Se Se Se Se Se Se Pd Pd Pd Pd Pd Pd Pd Pd Se Se Se Se Se Se Pd Pd Pd Pd Pd Pd Se Se Se Se Pd Pd Se Se Se Se Se Se Pd Pd Pd Pd Pd Pd Pd Pd Se Se Se Se Br Ca Br Br Ca Br Br Ca Br Br Ca Br Br Ca Br Br Ca Br Br Ca Br Br Ca Br Br Ca Br Br Ca Br Br Ca Br Br Ca Br Br Ca Br Br Ca Br Br Ca Br Br Ca Br Br Ca Br Br Ca Br Br Ca Br Br Ca Br Br Ca Br Br Ca Br Br Ca Br Br Ca Br", "substrate_atoms": 144, "positions_from_the_learned_potential_A": [[5.35, 5.36, 6.53], [1.64, 5.36, 6.52], [1.83, 2.92, 6.51], [5.17, 2.92, 6.51], [3.49, 6.33, 7.85], [7.01, 1.94, 7.83], [3.5, 3.44, 8.24], [7.01, 4.82, 8.26], [7.0, 9.51, 9.5], [3.51, 15.45, 9.71], [1.29, 12.09, 9.6], [5.65, 12.08, 9.58], [1.89, 7.66, 9.36], [5.1, 7.66, 9.36], [1.6, 0.62, 9.38], [5.42, 0.61, 9.38], [5.25, 4.12, 9.76], [1.75, 4.12, 9.76], [0.0, 15.51, 10.34], [3.5, 9.2, 10.37], [1.77, 6.02, 11.26], [5.26, 2.23, 11.26], [1.75, 2.23, 11.26], [5.24, 6.02, 11.26], [1.79, 10.62, 11.34], [5.24, 14.0, 11.05], [1.79, 14.01, 11.04], [5.23, 10.61, 11.33], [7.02, 9.28, 12.2], [3.51, 15.28, 12.36], [1.76, 4.12, 12.84], [5.27, 4.12, 12.84], [5.09, 0.55, 13.01], [1.93, 0.55, 13.01], [5.44, 7.68, 13.01], [1.58, 7.68, 13.01], [5.27, 12.36, 13.11], [1.76, 12.36, 13.11], [0.0, 15.78, 13.93], [3.51, 8.94, 13.93], [3.51, 4.85, 14.33], [0.0, 3.38, 14.33], [3.51, 1.44, 14.67], [0.0, 6.8, 14.67], [5.44, 14.11, 14.82], [1.58, 14.11, 14.82], [1.93, 10.6, 14.82], [5.09, 10.6, 14.82], [1.58, 2.36, 15.93], [5.44, 2.36, 15.93], [5.09, 5.87, 15.93], [1.93, 5.87, 15.93], [3.51, 15.03, 16.07], [0.0, 9.68, 16.07], [3.51, 11.62, 16.41], [0.0, 13.09, 16.41], [0.0, 0.7, 16.81], [3.51, 7.54, 16.81], [1.76, 4.12, 17.63], [5.27, 4.12, 17.63], [1.93, 15.92, 17.74], [5.09, 15.92, 17.74], [1.58, 8.79, 17.74], [5.44, 8.79, 17.74], [5.27, 12.36, 17.9], [1.76, 12.36, 17.9], [0.0, 7.2, 18.76], [3.51, 1.04, 18.76], [1.76, 14.21, 19.49], [5.27, 10.5, 19.49], [1.76, 10.5, 19.49], [5.27, 14.21, 19.49], [1.76, 2.53, 19.49], [5.27, 5.71, 19.49], [1.76, 5.71, 19.49], [5.27, 2.53, 19.49], [0.0, 1.04, 20.22], [3.51, 7.2, 20.22], [1.76, 12.36, 21.08], [5.27, 12.36, 21.08], [5.09, 8.79, 21.24], [1.93, 8.79, 21.24], [5.44, 15.92, 21.24], [1.58, 15.92, 21.24], [5.27, 4.12, 21.35], [1.76, 4.12, 21.35], [0.0, 7.54, 22.17], [3.51, 0.7, 22.17], [3.51, 13.09, 22.57], [0.0, 11.62, 22.57], [3.51, 9.68, 22.91], [0.0, 15.03, 22.91], [5.44, 5.87, 23.06], [1.58, 5.87, 23.06], [1.93, 2.36, 23.06], [5.09, 2.36, 23.06], [1.58, 10.6, 24.16], [5.44, 10.6, 24.16], [5.09, 14.11, 24.16], [1.93, 14.11, 24.16], [3.51, 6.8, 24.31], [0.0, 1.44, 24.31], [3.51, 3.38, 24.65], [0.0, 4.85, 24.65], [0.0, 8.94, 25.05], [3.51, 15.78, 25.05], [1.76, 12.36, 25.87], [5.27, 12.36, 25.87], [1.93, 7.68, 25.97], [5.09, 7.68, 25.97], [1.58, 0.55, 25.97], [5.44, 0.55, 25.97], [5.27, 4.12, 26.14], [1.76, 4.12, 26.14], [0.0, 15.35, 26.62], [3.51, 9.23, 26.87], [1.72, 6.0, 27.71], [5.24, 2.23, 27.72], [1.81, 2.23, 27.72], [5.31, 6.0, 27.71], [1.82, 10.72, 27.82], [5.34, 14.09, 27.97], [1.69, 14.11, 27.99], [5.2, 10.72, 27.81], [7.02, 9.35, 28.8], [3.53, 15.55, 28.83], [1.8, 4.13, 29.23], [5.27, 4.12, 29.22], [5.13, 0.69, 29.65], [1.92, 0.69, 29.66], [5.48, 7.58, 29.62], [1.54, 7.59, 29.6], [0.01, 12.34, 28.31], [3.51, 12.44, 28.32], [0.01, 15.59, 29.34], [3.49, 7.55, 31.05], [3.53, 4.77, 30.81], [0.03, 3.38, 30.7], [3.52, 1.91, 31.22], [0.03, 6.31, 31.09], [1.63, 2.89, 32.44], [5.43, 2.84, 32.48], [5.29, 5.28, 32.51], [1.83, 5.37, 32.47], [1.09, 6.05, 53.97], [1.53, 8.11, 52.17], [2.63, 6.05, 50.47], [6.05, 8.11, 50.7], [5.09, 6.05, 48.95], [3.91, 8.11, 47.37], [0.4, 6.04, 47.16], [1.6, 8.11, 45.6], [2.8, 6.07, 44.04], [6.31, 8.13, 43.83], [5.11, 6.06, 42.27], [3.91, 8.11, 40.7], [0.4, 6.04, 40.5], [1.55, 8.13, 38.95], [3.11, 6.21, 37.69], [6.54, 8.12, 36.76], [4.94, 6.07, 35.48], [4.03, 8.25, 33.78], [1.09, 10.17, 53.97], [1.53, 12.22, 52.17], [2.63, 10.17, 50.47], [6.05, 12.22, 50.7], [5.09, 10.16, 48.95], [3.91, 12.22, 47.37], [0.4, 10.16, 47.16], [1.6, 12.23, 45.6], [2.8, 10.19, 44.04], [6.31, 12.25, 43.83], [5.11, 10.18, 42.27], [3.91, 12.22, 40.7], [0.4, 10.16, 40.5], [1.6, 12.22, 38.95], [2.73, 10.19, 37.28], [6.29, 12.23, 37.2], [5.01, 10.24, 35.57], [4.71, 12.28, 33.71], [1.09, 14.28, 53.97], [1.53, 16.34, 52.17], [2.63, 14.29, 50.47], [6.05, 16.34, 50.7], [5.09, 14.28, 48.95], [3.91, 16.34, 47.37], [0.4, 14.28, 47.16], [1.6, 16.35, 45.6], [2.8, 14.31, 44.04], [6.31, 16.37, 43.83], [5.11, 14.3, 42.27], [3.91, 16.34, 40.7], [0.4, 14.28, 40.5], [1.6, 16.32, 38.98], [2.76, 14.24, 37.32], [6.61, 16.35, 36.87], [5.04, 14.3, 35.61], [4.05, 16.34, 33.97], [1.09, 1.93, 53.97], [1.53, 3.99, 52.17], [2.63, 1.93, 50.47], [6.05, 3.99, 50.7], [5.09, 1.93, 48.95], [3.91, 3.99, 47.37], [0.4, 1.93, 47.16], [1.6, 4.0, 45.6], [2.8, 1.95, 44.04], [6.31, 4.01, 43.83], [5.11, 1.94, 42.27], [3.91, 3.99, 40.7], [0.4, 1.93, 40.5], [1.66, 3.98, 38.84], [3.16, 1.77, 37.74], [6.74, 4.08, 36.62], [5.09, 1.94, 35.56], [3.25, 3.93, 35.12]], "relaxed_positions_A": [[5.35, 5.36, 6.53], [1.64, 5.36, 6.52], [1.83, 2.92, 6.51], [5.17, 2.92, 6.51], [3.49, 6.33, 7.85], [7.01, 1.94, 7.83], [3.5, 3.44, 8.24], [7.01, 4.82, 8.26], [7.0, 9.51, 9.5], [3.51, 15.45, 9.71], [1.29, 12.09, 9.6], [5.65, 12.08, 9.58], [1.89, 7.66, 9.36], [5.1, 7.66, 9.36], [1.6, 0.62, 9.38], [5.42, 0.61, 9.38], [5.25, 4.12, 9.76], [1.75, 4.12, 9.76], [0.0, 15.51, 10.34], [3.5, 9.2, 10.37], [1.77, 6.02, 11.26], [5.26, 2.23, 11.26], [1.75, 2.23, 11.26], [5.24, 6.02, 11.26], [1.79, 10.62, 11.34], [5.24, 14.0, 11.05], [1.79, 14.01, 11.04], [5.23, 10.61, 11.33], [7.02, 9.28, 12.2], [3.51, 15.28, 12.36], [1.76, 4.12, 12.84], [5.27, 4.12, 12.84], [5.09, 0.55, 13.01], [1.93, 0.55, 13.01], [5.44, 7.68, 13.01], [1.58, 7.68, 13.01], [5.27, 12.36, 13.11], [1.76, 12.36, 13.11], [0.0, 15.78, 13.93], [3.51, 8.94, 13.93], [3.51, 4.85, 14.33], [0.0, 3.38, 14.33], [3.51, 1.44, 14.67], [0.0, 6.8, 14.67], [5.44, 14.11, 14.82], [1.58, 14.11, 14.82], [1.93, 10.6, 14.82], [5.09, 10.6, 14.82], [1.58, 2.36, 15.93], [5.44, 2.36, 15.93], [5.09, 5.87, 15.93], [1.93, 5.87, 15.93], [3.51, 15.03, 16.07], [0.0, 9.68, 16.07], [3.51, 11.62, 16.41], [0.0, 13.09, 16.41], [0.0, 0.7, 16.81], [3.51, 7.54, 16.81], [1.76, 4.12, 17.63], [5.27, 4.12, 17.63], [1.93, 15.92, 17.74], [5.09, 15.92, 17.74], [1.58, 8.79, 17.74], [5.44, 8.79, 17.74], [5.27, 12.36, 17.9], [1.76, 12.36, 17.9], [0.0, 7.2, 18.76], [3.51, 1.04, 18.76], [1.76, 14.21, 19.49], [5.27, 10.5, 19.49], [1.76, 10.5, 19.49], [5.27, 14.21, 19.49], [1.76, 2.53, 19.49], [5.27, 5.71, 19.49], [1.76, 5.71, 19.49], [5.27, 2.53, 19.49], [0.0, 1.04, 20.22], [3.51, 7.2, 20.22], [1.76, 12.36, 21.08], [5.27, 12.36, 21.08], [5.09, 8.79, 21.24], [1.93, 8.79, 21.24], [5.44, 15.92, 21.24], [1.58, 15.92, 21.24], [5.27, 4.12, 21.35], [1.76, 4.12, 21.35], [0.0, 7.54, 22.17], [3.51, 0.7, 22.17], [3.51, 13.09, 22.57], [0.0, 11.62, 22.57], [3.51, 9.68, 22.91], [0.0, 15.03, 22.91], [5.44, 5.87, 23.06], [1.58, 5.87, 23.06], [1.93, 2.36, 23.06], [5.09, 2.36, 23.06], [1.58, 10.6, 24.16], [5.44, 10.6, 24.16], [5.09, 14.11, 24.16], [1.93, 14.11, 24.16], [3.51, 6.8, 24.31], [0.0, 1.44, 24.31], [3.51, 3.38, 24.65], [0.0, 4.85, 24.65], [0.0, 8.94, 25.05], [3.51, 15.78, 25.05], [1.76, 12.36, 25.87], [5.27, 12.36, 25.87], [1.93, 7.68, 25.97], [5.09, 7.68, 25.97], [1.58, 0.55, 25.97], [5.44, 0.55, 25.97], [5.27, 4.12, 26.14], [1.76, 4.12, 26.14], [0.0, 15.34, 26.59], [3.51, 9.25, 26.86], [1.68, 6.0, 27.73], [5.28, 2.22, 27.73], [1.77, 2.23, 27.73], [5.32, 5.99, 27.73], [1.78, 10.72, 27.81], [5.29, 14.14, 27.91], [1.75, 14.14, 27.92], [5.24, 10.73, 27.81], [7.02, 9.33, 28.86], [3.53, 15.6, 28.87], [1.75, 4.1, 29.24], [5.27, 4.09, 29.24], [5.19, 0.68, 29.68], [1.88, 0.68, 29.68], [5.4, 7.63, 29.62], [1.61, 7.63, 29.61], [0.01, 12.44, 28.28], [3.51, 12.38, 28.28], [0.01, 15.42, 29.35], [3.52, 7.26, 31.37], [3.5, 4.67, 30.82], [0.02, 3.38, 30.75], [3.52, 1.84, 31.24], [0.01, 6.38, 31.0], [1.65, 2.85, 32.44], [5.43, 2.86, 32.49], [5.22, 5.48, 32.41], [1.85, 5.59, 32.37], [1.11, 6.12, 54.0], [1.54, 8.18, 52.2], [2.65, 6.12, 50.5], [6.07, 8.18, 50.73], [5.1, 6.12, 48.98], [3.93, 8.18, 47.4], [0.41, 6.11, 47.19], [1.61, 8.18, 45.63], [2.81, 6.14, 44.07], [6.33, 8.2, 43.86], [5.13, 6.13, 42.3], [3.93, 8.18, 40.73], [0.41, 6.11, 40.53], [1.56, 8.19, 38.97], [3.11, 6.26, 37.71], [6.57, 8.16, 36.81], [4.94, 6.15, 35.47], [3.96, 8.39, 33.91], [1.11, 10.23, 54.0], [1.54, 12.29, 52.2], [2.65, 10.24, 50.5], [6.07, 12.29, 50.73], [5.1, 10.23, 48.98], [3.93, 12.29, 47.4], [0.41, 10.23, 47.19], [1.61, 12.3, 45.63], [2.81, 10.26, 44.07], [6.33, 12.32, 43.86], [5.13, 10.25, 42.3], [3.93, 12.29, 40.73], [0.41, 10.23, 40.53], [1.63, 12.29, 38.99], [2.79, 10.26, 37.35], [6.33, 12.31, 37.27], [5.08, 10.31, 35.65], [4.72, 12.34, 33.8], [1.11, 14.35, 54.0], [1.54, 16.41, 52.2], [2.65, 14.35, 50.5], [6.07, 16.41, 50.73], [5.1, 14.35, 48.98], [3.93, 16.41, 47.4], [0.41, 14.35, 47.19], [1.61, 16.42, 45.63], [2.81, 14.38, 44.07], [6.33, 16.43, 43.86], [5.13, 14.36, 42.3], [3.93, 16.41, 40.73], [0.41, 14.35, 40.53], [1.61, 16.39, 38.99], [2.82, 14.32, 37.39], [6.65, 16.46, 36.87], [5.09, 14.38, 35.66], [4.01, 16.36, 34.04], [1.11, 2.0, 54.0], [1.54, 4.06, 52.2], [2.65, 2.0, 50.5], [6.07, 4.06, 50.73], [5.1, 2.0, 48.98], [3.93, 4.06, 47.4], [0.41, 2.0, 47.19], [1.61, 4.07, 45.63], [2.81, 2.02, 44.07], [6.33, 4.08, 43.86], [5.13, 2.01, 42.3], [3.93, 4.06, 40.73], [0.41, 2.0, 40.53], [1.65, 4.05, 38.86], [3.16, 1.87, 37.75], [6.72, 4.15, 36.67], [5.07, 2.02, 35.55], [3.24, 4.02, 35.05]], "largest_force_eV_per_A": 0.047}, "notes_on_the_results": {"warnings": ["Alone, the slab of PdSe has states deep in its gap, as a face that isn't fully reconstructed does. Its bare levels, the dipole and the work may therefore be far from a real surface's, and so may the line-up where the crystals hardly bond.", "The joined cell has next to no gap in r²SCAN, so the offsets depend on how the states there are filled.", "The joined cell has rearranged, moving an atom of Pd in PdSe by 2.2 Å and an atom of Br in CaBr₂ by 1.2 Å, and another search could end elsewhere.", "Alone, the slab of PdSe has rearranged, moving an atom of Pd by 2.2 Å, much as in the joined cell. Its bare levels are that slab's, and the work is measured against it."]}, "run_times": ["structure search with the learned potential PET-MAD and D3 (216 atoms): 441 s on 16 vCPUs (AMD EPYC).", "r²SCAN+rVV10 potentials and edges of a bulk crystal in our DFT code, 2 runs (6 to 48 atoms): 4 to 15 s each on 16 vCPUs (AMD EPYC).", "HSE06 band edges of a bulk crystal in our DFT code (48 atoms): 32 s on 60 vCPUs (AMD EPYC).", "HSE06 band edges of a bulk crystal in our DFT code (6 atoms): 7 s on 16 vCPUs (AMD EPYC).", "r²SCAN+rVV10 relaxation of a slab in our DFT code, 4 runs (72 to 216 atoms): 59 to 3,775 s each on 16 vCPUs (Intel Xeon).", "r²SCAN+rVV10 single point of a slab in our DFT code (216 atoms): 560 s on 60 vCPUs (Intel Xeon).", "r²SCAN+rVV10 single point of a slab in our DFT code, 2 runs (72 to 144 atoms): 107 to 438 s each on 16 vCPUs (Intel Xeon)."]}